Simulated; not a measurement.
{"series": "Wet etching by OH⁻, with 3 further water molecules: M(OH)₃–OSi(OH)₃", "what_changes": "the element M", "about": "These values are gathered from the members' own records, and the series may have further members that aren't given here. A pair of members is compared in the methods that have both. The methods disagree on it if two put it in opposite orders, each by more than any stated margin, and it's otherwise too close to tell if one is within that margin. Signs are counted likewise. A percentage is null where the mean size is within the margin. Agreement between methods doesn't show that they're right.", "quantities": [{"quantity": "the free-energy barrier at 25 °C, in kJ/mol, as the largest rise from the separate reactants, their complex or an intermediate", "methods_and_checks": ["Each cluster is a free molecule, whose name gives the bond that breaks after a dash, or as atoms 1 and 2 of its SMILES, and one step's rate isn't a film's etch rate. The functionals' values are def2-TZVPD single points by PySCF 2.15.1, in SMD water unless another continuum is named, on B3LYP-D4's structures, which a learned potential proposed, and with B3LYP-D4's vibrations. Any CCSD(T) is Psi4 1.11's DLPNO, with MP2's correction to the basis limit and ωB97M-V's solvation. The separate reactants are the cluster alone, and the etchant with its waters, each at 1 mol/L but for water, which is pure. Every method's barrier is along the path whose top is the lowest found by ωB97M-V, though it may start from a minimum beside that path, and every method's highest free energy is on that same path, which needn't be the lowest by the other methods. These calculations missed their check against measurements. ωB97M-V's barriers are 13 kJ/mol (17%) off on average for molecules in water, and order 49 of 53 clearly different pairs rightly, but its differences are about as far off as the measured ones are large. Against films' etch rates it's 27 kJ/mol (30%) off for Si, Ge and their compounds, and 44 (54%) too low for metals' oxides. It orders only 24 of 35 clear pairs of films rightly, and wrongly makes nitride faster than silica in dilute HF, and Ge slower than Si in H₂O₂.", "Water's own path also runs in such a bath, so a barrier above water's doesn't mean that this etchant slows the step.", {"for": ["Sn(OH)₃–OSi(OH)₃", "Ti(OH)₃–OSi(OH)₃", "Zr(OH)₃–OSi(OH)₃", "Hf(OH)₃–OSi(OH)₃"], "about": "A metal starts with at most four neighbours here, fewer than it has in many solids, and so may react far more easily than its film. Its levels include its uptake of water, which is taken to be fast, so they aren't like for like with a nonmetal's. It can take up only the case's own few waters, which it shares with any second metal, so it may still have too few."}], "members": [{"member": "Ge(OH)₃–OSi(OH)₃", "note": "Associative.", "ωB97M-V": 31.5, "PBE0-D3(BJ)": 26.6, "r²SCAN-D4": 27.8, "LC-ωPBE-D3(BJ)": 31.4, "ωB97M-V in C-PCM": 30.4}, {"member": "Sn(OH)₃–OSi(OH)₃", "note": "Hydrolysis. Its record lists a doubt.", "ωB97M-V": 38.4, "PBE0-D3(BJ)": 29.3, "r²SCAN-D4": 33.8, "LC-ωPBE-D3(BJ)": 37.2, "ωB97M-V in C-PCM": 37.4}, {"member": "Ti(OH)₃–OSi(OH)₃", "note": "Hydrolysis. Its record lists a doubt.", "ωB97M-V": 35.1, "PBE0-D3(BJ)": 39.5, "r²SCAN-D4": 36.7, "LC-ωPBE-D3(BJ)": 34.3, "ωB97M-V in C-PCM": 32.1}, {"member": "Zr(OH)₃–OSi(OH)₃", "note": "Hydrolysis.", "ωB97M-V": 47.9, "PBE0-D3(BJ)": 39.0, "r²SCAN-D4": 39.2, "LC-ωPBE-D3(BJ)": 46.7, "ωB97M-V in C-PCM": 54.9}, {"member": "Hf(OH)₃–OSi(OH)₃", "note": "Hydrolysis.", "ωB97M-V": 55.3, "PBE0-D3(BJ)": 45.3, "r²SCAN-D4": 46.7, "LC-ωPBE-D3(BJ)": 52.6, "ωB97M-V in C-PCM": 64.1}], "agreement": {"margin": 4.0, "all methods": {"on_each_member's_sign": {"agree": 5, "disagree": 0}, "on_each_pair's_order": {"agree": 6, "disagree": 1, "too_close_to_tell": 3}}, "PBE0-D3(BJ) against ωB97M-V": {"on_each_member's_sign": {"agree": 5, "disagree": 0}, "on_each_pair's_order": {"agree": 6, "disagree": 0, "too_close_to_tell": 4}, "mean_difference": -5.7, "mean_absolute_difference_as_percent_of_the_mean_size": 17.9, "mean_absolute_difference_in_changes_between_members_as_percent_of_their_mean_size": 54.6}, "r²SCAN-D4 against ωB97M-V": {"on_each_member's_sign": {"agree": 5, "disagree": 0}, "on_each_pair's_order": {"agree": 7, "disagree": 0, "too_close_to_tell": 3}, "mean_difference": -4.8, "mean_absolute_difference_as_percent_of_the_mean_size": 13.1, "mean_absolute_difference_in_changes_between_members_as_percent_of_their_mean_size": 42.2}, "LC-ωPBE-D3(BJ) against ωB97M-V": {"on_each_member's_sign": {"agree": 5, "disagree": 0}, "on_each_pair's_order": {"agree": 8, "disagree": 0, "too_close_to_tell": 2}, "mean_difference": -1.2, "mean_absolute_difference_as_percent_of_the_mean_size": 2.9, "mean_absolute_difference_in_changes_between_members_as_percent_of_their_mean_size": 9.3}, "ωB97M-V in C-PCM against ωB97M-V": {"on_each_member's_sign": {"agree": 5, "disagree": 0}, "on_each_pair's_order": {"agree": 8, "disagree": 0, "too_close_to_tell": 2}, "mean_difference": 2.14, "mean_absolute_difference_as_percent_of_the_mean_size": 10.0, "mean_absolute_difference_in_changes_between_members_as_percent_of_their_mean_size": 52.5}}}, {"quantity": "the path's highest free energy above the separate reactants at 25 °C, in kJ/mol", "methods_and_checks": ["Each cluster is a free molecule, whose name gives the bond that breaks after a dash, or as atoms 1 and 2 of its SMILES, and one step's rate isn't a film's etch rate. The functionals' values are def2-TZVPD single points by PySCF 2.15.1, in SMD water unless another continuum is named, on B3LYP-D4's structures, which a learned potential proposed, and with B3LYP-D4's vibrations. Any CCSD(T) is Psi4 1.11's DLPNO, with MP2's correction to the basis limit and ωB97M-V's solvation. The separate reactants are the cluster alone, and the etchant with its waters, each at 1 mol/L but for water, which is pure. Every method's barrier is along the path whose top is the lowest found by ωB97M-V, though it may start from a minimum beside that path, and every method's highest free energy is on that same path, which needn't be the lowest by the other methods. These calculations missed their check against measurements. ωB97M-V's barriers are 13 kJ/mol (17%) off on average for molecules in water, and order 49 of 53 clearly different pairs rightly, but its differences are about as far off as the measured ones are large. Against films' etch rates it's 27 kJ/mol (30%) off for Si, Ge and their compounds, and 44 (54%) too low for metals' oxides. It orders only 24 of 35 clear pairs of films rightly, and wrongly makes nitride faster than silica in dilute HF, and Ge slower than Si in H₂O₂.", "Water's own path also runs in such a bath, so a barrier above water's doesn't mean that this etchant slows the step.", {"for": ["Sn(OH)₃–OSi(OH)₃", "Ti(OH)₃–OSi(OH)₃", "Zr(OH)₃–OSi(OH)₃", "Hf(OH)₃–OSi(OH)₃"], "about": "A metal starts with at most four neighbours here, fewer than it has in many solids, and so may react far more easily than its film. Its levels include its uptake of water, which is taken to be fast, so they aren't like for like with a nonmetal's. It can take up only the case's own few waters, which it shares with any second metal, so it may still have too few."}], "members": [{"member": "Ge(OH)₃–OSi(OH)₃", "ωB97M-V": -6.6, "PBE0-D3(BJ)": -4.5, "r²SCAN-D4": -13.7, "LC-ωPBE-D3(BJ)": 3.3, "ωB97M-V in C-PCM": -15.3}, {"member": "Sn(OH)₃–OSi(OH)₃", "ωB97M-V": -64.7, "PBE0-D3(BJ)": -59.8, "r²SCAN-D4": -74.6, "LC-ωPBE-D3(BJ)": -55.6, "ωB97M-V in C-PCM": -80.1}, {"member": "Ti(OH)₃–OSi(OH)₃", "ωB97M-V": -20.0, "PBE0-D3(BJ)": -17.6, "r²SCAN-D4": -23.4, "LC-ωPBE-D3(BJ)": -16.3, "ωB97M-V in C-PCM": -34.2}, {"member": "Zr(OH)₃–OSi(OH)₃", "ωB97M-V": -29.5, "PBE0-D3(BJ)": -22.8, "r²SCAN-D4": -37.5, "LC-ωPBE-D3(BJ)": -20.8, "ωB97M-V in C-PCM": -55.1}, {"member": "Hf(OH)₃–OSi(OH)₃", "ωB97M-V": -34.5, "PBE0-D3(BJ)": -27.0, "r²SCAN-D4": -41.0, "LC-ωPBE-D3(BJ)": -25.4, "ωB97M-V in C-PCM": -60.9}], "agreement": {"margin": 4.0, "all methods": {"on_each_member's_sign": {"agree": 4, "disagree": 0, "too_close_to_tell": 1}, "on_each_pair's_order": {"agree": 9, "disagree": 0, "too_close_to_tell": 1}}, "PBE0-D3(BJ) against ωB97M-V": {"on_each_member's_sign": {"agree": 5, "disagree": 0}, "on_each_pair's_order": {"agree": 10, "disagree": 0}, "mean_difference": 4.72, "mean_absolute_difference_as_percent_of_the_mean_size": 15.2, "mean_absolute_difference_in_changes_between_members_as_percent_of_their_mean_size": 11.6}, "r²SCAN-D4 against ωB97M-V": {"on_each_member's_sign": {"agree": 5, "disagree": 0}, "on_each_pair's_order": {"agree": 9, "disagree": 0, "too_close_to_tell": 1}, "mean_difference": -6.98, "mean_absolute_difference_as_percent_of_the_mean_size": 22.5, "mean_absolute_difference_in_changes_between_members_as_percent_of_their_mean_size": 11.1}, "LC-ωPBE-D3(BJ) against ωB97M-V": {"on_each_member's_sign": {"agree": 4, "disagree": 0, "too_close_to_tell": 1}, "on_each_pair's_order": {"agree": 10, "disagree": 0}, "mean_difference": 8.1, "mean_absolute_difference_as_percent_of_the_mean_size": 26.1, "mean_absolute_difference_in_changes_between_members_as_percent_of_their_mean_size": 9.8}, "ωB97M-V in C-PCM against ωB97M-V": {"on_each_member's_sign": {"agree": 5, "disagree": 0}, "on_each_pair's_order": {"agree": 10, "disagree": 0}, "mean_difference": -18.1, "mean_absolute_difference_as_percent_of_the_mean_size": 58.1, "mean_absolute_difference_in_changes_between_members_as_percent_of_their_mean_size": 35.8}}}]}